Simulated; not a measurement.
{"material": "perovskite NdScO₃, stress-free", "wanted": "its energy against competing phases", "series": ["perovskite AScO₃, stress-free: A changes", "perovskite NdMO₃, stress-free: M changes"], "method": "Plane-wave PAW DFT in VASP 6.6.1 (a patched build, r10), at 0 K and without spin, in a neutral periodic cell, Nd₄Sc₄O₁₂. It has a cutoff of 600 eV, mostly the GW potentials, a correction for Pulay stress, and 16 k-points, moved a quarter of a step off Γ. The 4f shell of Nd is held in the core. The learned potential PET-MAD searched for distortions from 34 shaken starts, and PBEsol relaxed its lowest minimum. Each functional relaxed the atoms and the lattice itself, and went on downhill wherever a vibration at Γ was unstable, alone or with a strain, whose stiffness was taken from the learned potential. So only distortions with this cell's period were tried. Each other phase has its own search and relaxations, in a cell and on a k-mesh of its own. The ilmenite-type and 4H hexagonal cells had no test of their vibrations in DFT. HSE06's energies are for the r²SCAN+rVV10 structures, as PBEsol's on a fine k-mesh plus the hybrid's change from it on a coarse one.", "definitions": "A formula unit is that of the undoped host, NdScO₃, with its share of any added or missing atoms. Energies have no zero-point or thermal part, and no surfaces. A cell's framework is the bonds of the cations on Sc's sites, up to 1.3 times each one's mean length. The cell counts as its phase while it keeps most of the ideal framework's bonds, gains few others, and keeps roughly its shape, so it may be tilted, distorted, or rebuilt around a dopant. Coordinations are Hoppe's effective ones.", "known_errors": ["These energies have no check against measurements for such oxides.", "In four cases, finer k-meshes moved these energies by up to 1.5 meV per formula unit (6% of that difference), and HSE06's by up to 4 meV (1% of that one).", "The learned potential slightly favours polar forms. Of the first 135 cells that were searched again from another seed, two ended lower, by 1 and 4 meV per formula unit. "], "the ilmenite-type phase's energy over the perovskite one's, in meV per formula unit": {"r²SCAN+rVV10": 661.4, "PBEsol": 574.3, "LDA": 648.3, "methods_agree_on_the_sign": "yes"}, "the 4H hexagonal phase's energy over the perovskite one's, in meV per formula unit": {"r²SCAN+rVV10": 672.2, "PBEsol": 590.2, "LDA": 662.7, "HSE06": 559.9, "methods_agree_on_the_sign": "yes"}, "each_phase_in_r²SCAN+rVV10": {"perovskite": {"space_group": "Pnma", "a_b_c_A": [4.013, 4.013, 3.996], "volume_per_formula_unit_A3": 64.31, "mean_bond_A_and_coordination": {"Nd": [2.459, 6.5], "Sc": [2.097, 6.0]}, "framework's_bonds": {"ideal": 24, "lost": 0, "new": 0}, "largest_shift_from_an_ideal_site_A": 0.64, "HSE06_gap_eV": 6.16}, "ilmenite-type": {"space_group": "R-3", "a_b_c_A": [5.641, 5.641, 15.047], "volume_per_formula_unit_A3": 69.1, "mean_bond_A_and_coordination": {"Nd": [2.371, 5.7], "Sc": [2.129, 5.9]}, "framework's_bonds": {"ideal": 12, "lost": 0, "new": 0}, "largest_shift_from_an_ideal_site_A": 0.1, "HSE06_gap_eV": 5.57}, "4H hexagonal": {"space_group": "P31c", "a_b_c_A": [5.681, 5.681, 9.954], "volume_per_formula_unit_A3": 69.55, "mean_bond_A_and_coordination": {"Nd": [2.405, 5.7], "Sc": [2.099, 5.8]}, "framework's_bonds": {"ideal": 24, "lost": 0, "new": 0}, "largest_shift_from_an_ideal_site_A": 0.96, "HSE06_gap_eV": 5.54}}, "run_times": ["a search with the learned potential PET-MAD, 3 runs (10 to 20 atoms): 27 to 113 s each on 16 vCPUs (AMD EPYC).", "PBEsol relaxation in VASP, 6 runs (10 to 20 atoms): 34 to 240 s each on 16 vCPUs (AMD EPYC, Intel Xeon).", "PBEsol forces on displaced atoms in VASP, 2 runs (20 atoms): 713 to 831 s each on 16 vCPUs (AMD EPYC).", "r²SCAN+rVV10 relaxation in VASP, 3 runs (10 to 20 atoms): 574 to 929 s each on 16 vCPUs (AMD EPYC).", "PBEsol permittivity and Born charges by perturbation theory in VASP, 2 runs (20 atoms): 1,063 to 1,235 s each on 16 vCPUs (AMD EPYC).", "r²SCAN+rVV10 forces on displaced atoms in VASP, 2 runs (20 atoms): 589 to 782 s each on 16 vCPUs (AMD EPYC).", "r²SCAN+rVV10 relaxation under constant forces in VASP (20 atoms): 705 s on 16 vCPUs (AMD EPYC).", "r²SCAN+rVV10 levels on a fine mesh in VASP (20 atoms): 354 s on 16 vCPUs (AMD EPYC).", "PBEsol relaxation under constant forces in VASP (20 atoms): 199 s on 16 vCPUs (AMD EPYC).", "PBEsol levels on a fine mesh in VASP, 4 runs (10 to 20 atoms): 80 to 183 s each on 16 vCPUs (AMD EPYC, Intel Xeon).", "LDA relaxation in VASP, 3 runs (10 to 20 atoms): 53 to 249 s each on 16 vCPUs (AMD EPYC, Intel Xeon).", "LDA forces on displaced atoms in VASP (20 atoms): 452 s on 16 vCPUs (AMD EPYC).", "LDA permittivity and Born charges by perturbation theory in VASP (20 atoms): 1,003 s on 16 vCPUs (AMD EPYC).", "LDA relaxation under constant forces in VASP (20 atoms): 240 s on 16 vCPUs (AMD EPYC).", "LDA levels on a fine mesh in VASP (20 atoms): 182 s on 16 vCPUs (AMD EPYC).", "HSE06 single point in VASP, 3 runs (10 to 20 atoms): 323 to 610 s each on 32 vCPUs (AMD EPYC).", "dielectric-dependent hybrid single point in VASP (20 atoms): 463 s on 32 vCPUs (AMD EPYC).", "r²SCAN+rVV10 permittivity and Born charges in finite fields in VASP (20 atoms): 1,506 s on 32 vCPUs (AMD EPYC)."]}